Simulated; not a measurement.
{"formula": "Ba7Ir(BO3)6", "space_group": "R-3", "property": "orbital make-up of the electronic states", "method": {"name": "r²SCAN, with Löwdin's projections of the states", "program": "our DFT code", "known_error": "In our tests on 61 crystals, our DFT code and VASP agreed within 0.05 eV on a centre and 1 point on a share nine times in ten, but another choice of orbitals often changes a share by 10 to 60% of itself, and typically moves a centre by 0.1 eV, or by 0.3 for an early metal's d and 0.7 for a metal's p."}, "notes": ["Our DFT code projects the states on free atoms' orbitals, made orthogonal by Löwdin's method, and our own script averages over energy, so counts and shares are approximate.", "A shell's centre is the mean energy of the middle 80% of its filled states, over all its element's atoms, and its marks are the means around their 10% and 90% points. Its count includes its share of the bonds, so a formally empty shell has one too.", "What a shell has below the lowest energy that is counted, as in the 2s bands of N, O and F, is left out, so its count can be short.", "Energies are from the valence-band top, and states are counted down to −12 eV, or −17 for Ba 5p. A shell may have gaps between its marks, so its centre is a mean and needn't be a level. Weight in a distant band can pull a mark far out, and the centre too.", "The shares of the highest filled and the lowest empty state are means over any states that are degenerate with them. Those within 0.3 eV can differ, since a flatter band nearby can outweigh that state.", "The rest of the states lies in shells that aren't named, such as most elements' outer s, or in no orbital, as between the atoms. Most metals' empty p shells aren't projected on, so their neighbours' counts and shares take in part of that weight.", "The empty d shell of Ba is projected on for the shares, and not for the counts.", "The d shell of Ba is wide enough to take in part of the neighbours' states, so its weight in the filled states can be too high.", "These states are calculated without spin–orbit coupling, which would split Ba 5p and Ir 5d.", "The remaining notes are on the crystal's structure and ground state.", "The magnetic orders were compared without spin–orbit coupling, which is strong on Ir, and can change which is lowest.", "r²SCAN can choose the wrong magnetic order, or give one to a crystal that really has none."], "caution": "The crystal's structure or ground state is in some doubt; see the notes after the results.", "structure": {"cell": {"a": 13.067, "c": 9.532}, "sites": [["Ba", "3a", 0, 0, 0], ["Ba", "18f", 0.0361, 0.4679, 0.3002], ["Ir", "3b", 0, 0, 0.5], ["B", "18f", 0.0569, 0.1887, 0.2544], ["O", "18f", 0.0084, 0.2534, 0.2052], ["O", "18f", 0.03, 0.1478, 0.3949], ["O", "18f", 0.0354, 0.8659, 0.1785]], "relaxed_in": "r²SCAN", "starting_structure": "a guess, made by putting other elements into another crystal's structure, and relaxing or resizing it with learned potentials"}, "values": {"filled_shells": {"Ba 5p": {"electrons_per_atom": 5.9, "centre_eV": -11.26, "lower_mark_eV": -11.5, "upper_mark_eV": -9.9}, "Ir 5d": {"electrons_per_atom": 6.8, "centre_eV": -2.94, "lower_mark_eV": -7.5, "upper_mark_eV": -0.2}, "B 2p": {"electrons_per_atom": 1.1, "centre_eV": -4.73, "lower_mark_eV": -7.3, "upper_mark_eV": -3.2}, "O 2p": {"electrons_per_atom": 5.1, "centre_eV": -3.22, "lower_mark_eV": -6.4, "upper_mark_eV": -1.2}}, "shares_within_0.3_eV_of_the_valence_band_top_percent": {"Ir 5d": 57, "O 2p": 37, "Ba 5d": 3, "B 2p": 1, "the rest": 2}, "shares_within_0.3_eV_of_the_conduction_band_bottom_percent": {"Ir 5d": 62, "O 2p": 32, "Ba 5d": 3, "B 2p": 1, "the rest": 2}, "shares_of_the_highest_filled_state_percent": {"Ir 5d": 56, "O 2p": 39, "Ba 5d": 2, "B 2p": 1, "the rest": 2}, "shares_of_the_lowest_empty_state_percent": {"Ir 5d": 63, "O 2p": 31, "Ba 5d": 3, "B 2p": 1, "the rest": 2}, "other_spins_edge_below_the_valence_band_top_eV": 0.2, "other_spins_edge_above_the_conduction_band_bottom_eV": 2.56, "top_and_bottom_have_opposite_spins": false}, "ground_state": {"method": "r²SCAN", "program": "our DFT code", "energy_above_hull_meV_per_atom": 2, "magnetic_order": "ferromagnetic", "kind_of_order_is_decided_in_this_method": false}, "notes_on_the_results": {"notes": ["The highest energy at which Ba 5p holds most of the states is −10.75 eV, and the next band begins 2.50 eV above that.", "The remaining notes are on the crystal's structure and ground state.", "The magnetic order is undecided, since the lowest states are too close to rank with confidence. The spins lie 8.1 Å or more apart and hardly couple, so they would be paramagnetic at all but the lowest temperatures.", "A distortion to a lower symmetry strains the crystal by up to 0.7% and shifts atoms by up to 0.06 Å, which is averaged out in the structure that is given.", "Without a U, the gap in r²SCAN of a compound with moments on an open d shell can be several times too narrow."]}, "run_times": {"this_property": ["Our DFT code, r²SCAN single point with density of states, 2 runs (32 atoms, 4×4×4 k-mesh, 8×8×8 k-mesh for the density of states, spin-polarised): 8.7 to 10 min each on 16 vCPUs (AMD EPYC).", "Of these, the runs added for the analysis of the shells (methods run: r²SCAN) used 2.3 vCPU-hours.", "Of these, the runs added for the analysis of the band edges (methods run: r²SCAN) used 2.7 vCPU-hours.", "A calculation may also rest on runs that weren't added for it."]}}